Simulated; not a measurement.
{"series": "The wires of Ta2Si (CuAl2 type) along [110]", "what_changes": "the diameter, and with it the cross-section's shape and any surplus element", "about": "These values are gathered from the members' own records, and the series may have further members that aren't given here. A pair of members is compared in the methods that have both. The methods disagree on it if two put it in opposite orders, each by more than any stated margin, and it's otherwise too close to tell if one is within that margin. Signs are counted likewise. A percentage is null where the mean size is within the margin. Agreement between methods doesn't show that they're right.", "quantities": [{"quantity": "the ballistic conductance per area along [110], in 1/(fΩ m²)", "methods_and_checks": [{"for": ["0.48 nm, of Ta6Si4", "0.65 nm, of Ta12Si6"], "about": "Plane-wave DFT in VASP, for perfect, free-standing cuts through the crystal, relaxed in r²SCAN in their shortest repeat, and scaled to each other method's lattice. Sizes are nominal. The ballistic conductance counts the open channels at 300 K, and isn't a resistivity. It hasn't been checked against measurements."}, {"for": ["0.84 nm, of Ta20Si10"], "about": "Plane-wave DFT in VASP, for perfect, free-standing cuts through the crystal, relaxed in r²SCAN in their shortest repeat, and scaled to each other method's lattice. PBEsol+SOC has spin–orbit coupling. Sizes are nominal. The ballistic conductance counts the open channels at 300 K, and isn't a resistivity. It hasn't been checked against measurements."}], "members": [{"member": "0.48 nm, of Ta6Si4", "note": "It has moments in r²SCAN, unlike the bulk in these runs. r²SCAN tends to overestimate a metal's moments, so they may be too large or spurious. In r²SCAN two starts ended in different states of the spins. ", "r²SCAN": 0.664, "PBEsol": 0.844, "RPBE": 0.715}, {"member": "0.65 nm, of Ta12Si6", "note": "It has moments in r²SCAN, unlike the bulk in these runs. r²SCAN tends to overestimate a metal's moments, so they may be too large or spurious. In r²SCAN and RPBE it has a gap, so only thermal carriers conduct, and their number is very unsure, as these functionals usually underestimate gaps. The work function is then counted from within that gap.", "r²SCAN": 0.0539, "PBEsol": 0.415, "RPBE": 0.18}, {"member": "0.84 nm, of Ta20Si10", "note": "An atom moved by 0.6 Å from the ideal cut, so this has partly rebuilt itself, and may no longer have the named faces or the crystal's packing. It has moments in r²SCAN, unlike the bulk in these runs. r²SCAN tends to overestimate a metal's moments, so they may be too large or spurious. PBEsol's state has some spin, which PBEsol+SOC leaves out, so their difference needn't have the size, or even the sign, of spin–orbit coupling's own effect. In r²SCAN the conductance changes by over half within 0.1 eV of the chemical potential, so a small error in the levels would move it much. In r²SCAN two starts ended in different states of the spins. ", "r²SCAN": 0.155, "PBEsol": 0.309, "RPBE": 0.261, "PBEsol+SOC": 0.303}], "agreement": {"margin": 0.01, "all methods": {"on_each_member's_sign": {"agree": 3, "disagree": 0}, "on_each_pair's_order": {"agree": 2, "disagree": 1}}, "PBEsol against r²SCAN": {"on_each_member's_sign": {"agree": 3, "disagree": 0}, "on_each_pair's_order": {"agree": 2, "disagree": 1}, "mean_difference": 0.232, "mean_absolute_difference_as_percent_of_the_mean_size": 79.6, "mean_absolute_difference_in_changes_between_members_as_percent_of_their_mean_size": 33.9}, "RPBE against r²SCAN": {"on_each_member's_sign": {"agree": 3, "disagree": 0}, "on_each_pair's_order": {"agree": 3, "disagree": 0}, "mean_difference": 0.0944, "mean_absolute_difference_as_percent_of_the_mean_size": 32.4, "mean_absolute_difference_in_changes_between_members_as_percent_of_their_mean_size": 12.3}}}, {"quantity": "the excess energy over the bulk and any surplus element, for the nominal surface, in J/m²", "methods_and_checks": [{"for": ["0.48 nm, of Ta6Si4", "0.65 nm, of Ta12Si6"], "about": "Plane-wave DFT in VASP, for perfect, free-standing cuts through the crystal, relaxed in r²SCAN in their shortest repeat, and scaled to each other method's lattice. Sizes are nominal. The ballistic conductance counts the open channels at 300 K, and isn't a resistivity. It hasn't been checked against measurements."}, {"for": ["0.84 nm, of Ta20Si10"], "about": "Plane-wave DFT in VASP, for perfect, free-standing cuts through the crystal, relaxed in r²SCAN in their shortest repeat, and scaled to each other method's lattice. PBEsol+SOC has spin–orbit coupling. Sizes are nominal. The ballistic conductance counts the open channels at 300 K, and isn't a resistivity. It hasn't been checked against measurements."}], "members": [{"member": "0.48 nm, of Ta6Si4", "note": "It has moments in r²SCAN, unlike the bulk in these runs. r²SCAN tends to overestimate a metal's moments, so they may be too large or spurious. In r²SCAN two starts ended in different states of the spins. ", "r²SCAN": 2.6, "PBEsol": 2.72, "RPBE": 2.26}, {"member": "0.65 nm, of Ta12Si6", "note": "It has moments in r²SCAN, unlike the bulk in these runs. r²SCAN tends to overestimate a metal's moments, so they may be too large or spurious. In r²SCAN and RPBE it has a gap, so only thermal carriers conduct, and their number is very unsure, as these functionals usually underestimate gaps. The work function is then counted from within that gap.", "r²SCAN": 2.94, "PBEsol": 3.07, "RPBE": 2.58}, {"member": "0.84 nm, of Ta20Si10", "note": "An atom moved by 0.6 Å from the ideal cut, so this has partly rebuilt itself, and may no longer have the named faces or the crystal's packing. It has moments in r²SCAN, unlike the bulk in these runs. r²SCAN tends to overestimate a metal's moments, so they may be too large or spurious. PBEsol's state has some spin, which PBEsol+SOC leaves out, so their difference needn't have the size, or even the sign, of spin–orbit coupling's own effect. In r²SCAN the conductance changes by over half within 0.1 eV of the chemical potential, so a small error in the levels would move it much. In r²SCAN two starts ended in different states of the spins. ", "r²SCAN": 2.88, "PBEsol": 2.99, "RPBE": 2.52}], "agreement": {"margin": 0.03, "all methods": {"on_each_member's_sign": {"agree": 3, "disagree": 0}, "on_each_pair's_order": {"agree": 3, "disagree": 0}}, "PBEsol against r²SCAN": {"on_each_member's_sign": {"agree": 3, "disagree": 0}, "on_each_pair's_order": {"agree": 3, "disagree": 0}, "mean_difference": 0.12, "mean_absolute_difference_as_percent_of_the_mean_size": 4.3, "mean_absolute_difference_in_changes_between_members_as_percent_of_their_mean_size": 5.9}, "RPBE against r²SCAN": {"on_each_member's_sign": {"agree": 3, "disagree": 0}, "on_each_pair's_order": {"agree": 3, "disagree": 0}, "mean_difference": -0.353, "mean_absolute_difference_as_percent_of_the_mean_size": 12.6, "mean_absolute_difference_in_changes_between_members_as_percent_of_their_mean_size": 5.9}}}]}